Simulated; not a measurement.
{"film": "amorphous In–Sn–Zn oxide (In:Sn:Zn = 3:1:2)", "defect": "an oxygen vacancy", "series": "Oxygen vacancies in amorphous In–Sn–Zn oxide (In:Sn:Zn = 3:1:2), from site to site", "method": "Plane-wave PAW DFT in our DFT code, at the one k-point (¼, ¼, ¼) and at the film's own fixed lattice. r²SCAN found the structures, with the middle of a smooth cutoff at 330 eV in the searches and then at 540 eV. HSE06, DD-PBE0 and HISS are single points at those structures, at 510 eV. DD-PBE0 has 1/ε∞ = 0.251 of exact exchange, by the film's calculated ε∞, and HISS is a double range-separated hybrid. An even number of electrons was relaxed without spin, and then tested for a lower magnetic state in r²SCAN, but in the hybrids only at saddles with a narrow gap. \"HSE06, relaxed\" is no single point, but has each structure converged again in HSE06. At each charge DFT relaxed starting structures about the site, and for a full shell that stayed there a learned potential proposed more. The lowest form at the site was taken, which needn't be the lowest in the cell. Where hops were searched, it then settled, step by step, into any lower minimum that it reaches with its electrons kept, either over less than 0.2 eV or, if that minimum is no hop away, by a way no higher than its lowest hop. Values are for the settled form unless they say otherwise. A vacancy lies at that O site of the perfect film which is left over when all O are matched to those by the least movement, so it can move while trapped electrons stay on some of the same metals. An ionised one often settles at another site, and its main level then includes that move. Annealing, which wasn't done, would let an ionised one find lower sites and the glass close up further about it, and so raise its levels. Where no other start held two electrons, some moved metals or an O by 1 to 3 Å to make room for them, and how fast such a form arises is unknown. A hop moves an O or H by over 1.5 Å to another site, or changes what an H is bonded to. It keeps any trapped electrons at every minimum and saddle on its way, and in r²SCAN has a barrier back of at least 0.15 eV. Its barrier is r²SCAN's highest saddle over the start, with no zero-point energy or correction for images. Where it has several, those within 0.1 eV of that one were tested too, and some lower ones, as where its prefactor is large. Its rate adds the waiting time over any of them that lengthens the wait by a quarter or more in some method. An untested one may still be the slowest. A rate is along that one way, and counts no time in any minimum but the start. A hop's end may fall further. A single hop may be undone, so these aren't the activation energies of diffusion. Climbing-image nudged elastic bands (NEBs) ran towards the likeliest neighbouring minima. A saddle was sought at each hump, and any that converged was relaxed down both sides, until saddles, or NEBs with no hump, joined the two ends, or a few rounds had run. The lowest hops found are given, with each sort of end in turn. Rates are from harmonic transition-state theory with quantum modes and no thermal expansion, times Skodje and Truhlar's tunnelling factor for a parabolic barrier. A prefactor is one saddle's rate divided by exp(−barrier/kT), so it includes the zero-point energy, which the barrier leaves out. Every method's rate has r²SCAN's prefactor, in which any other mode within 15 cm⁻¹ of zero counts as 15. The modes are the whole cell's, at the lower cutoff. Structures and charges are r²SCAN's. A metal counts as bonded to O and to H within 2.65 and 2.45 Å for In, 2.6 and 2.35 Å for Sn and 2.5 and 2.25 Å for Zn. A bond to O is broken or made if it passes that by 0.15 Å on both sides. Coordinates are in Å from the O, the vacant site, the H or the middle of two H.", "film's_making": "The film is modelled by 6 cubic and periodic cells of 145 atoms, with no surface and no hydrogen of their own. They're fully oxidised (In at +3, Sn at +4, Zn at +2), so no cation dopes them, and they have no carriers. A learned potential cooled each from a melt, at 30 K/ps from 1,900 to 700 K, at no pressure. Its cations began mixed at random, and cells so small can't show whether they would separate. r²SCAN relaxed the cells to zero pressure, though a cube keeps a shear stress, mostly of 1 to 2 GPa, and aged them: it put a vacancy (neutral, and +2) or a proton at each O, or a hydride beside each metal atom, relaxed, undid that and relaxed again, and kept forms that were over 0.04 eV lower with no O–O or metal–metal bond. A wider search can still find lower ones. A sputtered or ALD film isn't made so, and its structure may differ.", "known_errors": "A random sample of defects was repeated, across some tens of amorphous oxides of In or Sn with various other cations. At the same structures, 55 r²SCAN barriers differed in VASP by 0.04 eV (root mean square; 5% of their mean). Against the RPA at the same structures, 227 barriers differed by 14% of their mean in r²SCAN, 8% in HSE06, 7% in DD-PBE0 and 18% in HISS (root mean squares). On average r²SCAN's were 7% lower, and HISS's 7% higher. The following tests are of the same methods in amorphous In–Ga–Zn oxides, and not in this film. At 34 sites r²SCAN's search was repeated with twice the effort and another seed. Of their 50 lowest barriers, 37 stayed within 0.05 eV. The rest moved by a median of 24%, and three several-fold, mostly as the defect began in another form. At the full cutoff and with opposite finite differences, 12 hops' r²SCAN prefactors moved by 0.08 of a decade (root mean square; 20%), but the harmonic approximation itself wasn't tested. Converged again in cells eight times as large, in r²SCAN at the lower cutoff, 61 barriers moved by 0.10 eV (root mean square; 12% of their mean), and most where the defect rearranges the film widely. Nine more had saddles whose filled level lay over r²SCAN's conduction edge or within 0.3 eV of it, and at least four of those ionised. Even with their electrons kept at the defect, the nine fell by 25% on average (17% in HSE06 at those structures), and two by over 75%. ", "lab_check": "Nothing that this method gives for defects in this film has been checked against measurements. Against six measured amorphous oxides with Sn or Mg, HSE06's gaps were on average 31% too narrow, and HISS's and DD-PBE0's 12 and 15% off (root mean squares). What follows is of the same method in oxides of In, Ga and Zn alone. We found no measured barrier or rate that is known to be this defect's, so these values are unchecked. Models of films' anneals and transistors' drift that were built on like calculations have missed their tests against measurements.", "cell": {"atoms": "In30 Sn10 Zn20 O85", "side_Å": 12.26, "film's_density_g/cm³": 6.55}, "site": "cell 1, site 71 (InZn2), an O that was chosen at random, apart from its cell's others", "charges": [{"charge": "+2", "start": {"vacant_O_site_in_the_perfect_film,_which_isn't_the_chosen_one": {"its_metals_(and_how_many_O_each_has)": "Zn at 2.02 Å (4 O), Sn at 2.17 Å (6 O), Zn at 2.18 Å (6 O), Zn at 2.18 Å (5 O), In at 2.20 Å (5 O)", "Bader_charge_e": -1.32, "electron's_potential_energy_over_the_mean_at_O_eV": 0.15}}, "search": "18 relaxations at neighbouring places, 47 NEBs and 52 saddles", "hops": [{"hop": "the vacancy moves", "saddles_on_the_way": 1, "film's_change": {"furthest_move": "O by 1.97 Å", "move_over_0.5_Å": "6 O and 3 In", "bonds_broken": "4 In–O and 4 Zn–O", "bonds_made": "3 In–O, 1 Sn–O and 1 Zn–O"}, "saddle": {"its_unstable_mode_moves_most": "O", "moving_O's_metals": "Zn at 1.83 Å (4 O), Zn at 1.96 Å (4 O), In at 2.01 Å (5 O)", "atoms_within_3.5_Å_of_the_moving_O_xyz": "O 0.00 0.00 0.00; Zn -1.41 0.85 0.81; Zn 1.02 1.56 -0.62; In 1.54 -1.26 -0.30; O 2.24 0.39 -1.58; O -0.57 2.63 -0.95; O 1.13 -0.95 2.66; O -1.82 -0.50 2.43; O -0.36 0.89 -3.12; O -1.10 1.92 2.52; In -2.14 -0.01 -2.59; O 1.07 -2.54 -1.93; O -3.12 1.37 0.23; Sn -0.14 0.38 3.40; O 3.36 -0.44 0.68", "imaginary_wavenumber_cm⁻¹": 75}, "end": {"metals_about_the_emptied_site": "In2Zn"}, "end_over_the_start_eV": {"r²SCAN": 0.04, "HSE06": 0.05, "DD-PBE0": 0.05, "HISS": 0.07, "HSE06, relaxed": 0.06}, "barrier_eV": {"r²SCAN": 0.6, "HSE06": 0.55, "DD-PBE0": 0.55, "HISS": 0.54}, "barrier's_range_across_methods": {"eV": 0.06, "percent_of_their_mean": 11}, "zero-point_change_eV": 0.0, "rates": {"100 °C": {"prefactor_THz": 29.0, "log10_of_the_rate_per_second": {"r²SCAN": 5.4, "HSE06": 6.1, "DD-PBE0": 6.0, "HISS": 6.2}, "range_in_decades": 0.8}, "250 °C": {"prefactor_THz": 30.0, "log10_of_the_rate_per_second": {"r²SCAN": 7.7, "HSE06": 8.2, "DD-PBE0": 8.2, "HISS": 8.3}, "range_in_decades": 0.6}, "400 °C": {"prefactor_THz": 31.0, "log10_of_the_rate_per_second": {"r²SCAN": 9.0, "HSE06": 9.4, "DD-PBE0": 9.4, "HISS": 9.5}, "range_in_decades": 0.4}}, "notes": ["At the saddle, relaxing in HSE06 led to another structure, with a move of 0.5 Å, so that has no value."]}, {"hop": "the vacancy moves", "saddles_on_the_way": 4, "at_the_highest": "a rearrangement on the way", "film's_change": {"furthest_move": "O by 2.22 Å", "move_over_0.5_Å": "5 O, 1 In and 1 Zn", "bonds_broken": "5 In–O, 1 Sn–O and 4 Zn–O", "bonds_made": "3 In–O and 3 Zn–O"}, "saddle": {"its_unstable_mode_moves_most": "O", "moving_O's_metals": "In at 2.14 Å (5 O), Zn at 2.16 Å (4 O), In at 2.30 Å (6 O), In at 2.56 Å (6 O)", "atoms_within_3.5_Å_of_the_moving_O_xyz": "O 0.00 0.00 0.00; In 0.28 -1.47 -1.53; Zn -1.43 -1.25 1.02; In -0.79 1.52 -1.54; In 1.38 -1.21 1.79; Sn 2.39 1.03 -0.07; O -1.70 -1.86 -0.88; O 1.18 2.11 -1.27; O 0.06 -2.67 0.93; O 1.86 1.01 1.89; O 2.85 -0.97 0.28; O 0.41 0.00 -3.03", "imaginary_wavenumber_cm⁻¹": 48}, "end": {"metals_about_the_emptied_site": "InZn2"}, "end_over_the_start_eV": {"r²SCAN": 0.58, "HSE06": 0.54, "DD-PBE0": 0.54, "HISS": 0.42, "HSE06, relaxed": 0.52}, "barrier_eV": {"r²SCAN": 0.77, "HSE06": 0.82, "DD-PBE0": 0.81, "HISS": 0.79, "HSE06, relaxed": 0.82}, "barrier's_range_across_methods": {"eV": 0.05, "percent_of_their_mean": 6}, "zero-point_change_eV": -0.01, "rates": {"100 °C": {"prefactor_THz": 17.0, "log10_of_the_rate_per_second": {"r²SCAN": 2.8, "HSE06": 2.2, "DD-PBE0": 2.2, "HISS": 2.5, "HSE06, relaxed": 2.2}, "range_in_decades": 0.6}, "250 °C": {"prefactor_THz": 18.0, "log10_of_the_rate_per_second": {"r²SCAN": 5.8, "HSE06": 5.4, "DD-PBE0": 5.4, "HISS": 5.6, "HSE06, relaxed": 5.4}, "range_in_decades": 0.5}, "400 °C": {"prefactor_THz": 18.0, "log10_of_the_rate_per_second": {"r²SCAN": 7.5, "HSE06": 7.1, "DD-PBE0": 7.2, "HISS": 7.3, "HSE06, relaxed": 7.1}, "range_in_decades": 0.4}}}, {"hop": "the vacancy moves", "saddles_on_the_way": 1, "film's_change": {"furthest_move": "O by 2.68 Å", "move_over_0.5_Å": "5 O, 1 Sn and 1 Zn", "bonds_broken": "3 In–O and 1 Zn–O", "bonds_made": "1 In–O, 1 Sn–O and 2 Zn–O"}, "saddle": {"its_unstable_mode_moves_most": "O", "moving_O's_metals": "Zn at 1.93 Å (5 O), Sn at 2.01 Å (5 O), Zn at 2.01 Å (4 O)", "atoms_within_3.5_Å_of_the_moving_O_xyz": "O 0.00 0.00 0.00; Zn -1.52 -0.62 -1.02; Sn -0.12 -1.07 1.69; Zn 1.01 0.34 -1.70; O -1.94 -1.68 0.80; O 1.53 0.06 2.22; O -0.65 1.17 -2.51; O 1.72 2.03 -1.07; Zn 1.23 1.97 1.79; O 1.28 -2.39 1.28; O -0.84 -2.04 -2.09; O -0.09 2.96 0.78; Zn 2.77 -1.17 0.87; Sn 0.03 2.99 -1.52; In 1.19 -2.57 -1.91", "imaginary_wavenumber_cm⁻¹": 56}, "end": {"metals_about_the_emptied_site": "In2SnZn"}, "end_over_the_start_eV": {"r²SCAN": 0.08, "HSE06": 0.02, "DD-PBE0": 0.02, "HISS": -0.07, "HSE06, relaxed": 0.02}, "barrier_eV": {"r²SCAN": 0.8, "HSE06": 0.73, "DD-PBE0": 0.73, "HISS": 0.63, "HSE06, relaxed": 0.73}, "barrier's_range_across_methods": {"eV": 0.17, "percent_of_their_mean": 23}, "zero-point_change_eV": 0.05, "rates": {"100 °C": {"prefactor_THz": 0.33, "log10_of_the_rate_per_second": {"r²SCAN": 0.7, "HSE06": 1.7, "DD-PBE0": 1.6, "HISS": 3.0, "HSE06, relaxed": 1.7}, "range_in_decades": 2.3}, "250 °C": {"prefactor_THz": 0.42, "log10_of_the_rate_per_second": {"r²SCAN": 3.9, "HSE06": 4.6, "DD-PBE0": 4.6, "HISS": 5.5, "HSE06, relaxed": 4.6}, "range_in_decades": 1.6}, "400 °C": {"prefactor_THz": 0.46, "log10_of_the_rate_per_second": {"r²SCAN": 5.6, "HSE06": 6.2, "DD-PBE0": 6.2, "HISS": 6.9, "HSE06, relaxed": 6.2}, "range_in_decades": 1.3}}}]}, {"charge": "0", "start": {"vacant_O_site_in_the_perfect_film": {"its_metals_(and_how_many_O_each_has)": "Zn at 1.91 Å (5 O), Zn at 1.94 Å (4 O), In at 2.09 Å (5 O)", "Bader_charge_e": -1.26, "electron's_potential_energy_over_the_mean_at_O_eV": 0.22}, "trapped_electrons": {"of_the_highest_filled_level": "In with 4 O has 22% (and gains 0.80 e), Zn with 4 O has 12% (and gains 0.25 e)", "closest_of_those_metals": "In–Zn at 2.82 Å, against 3.55 in the perfect film"}}, "search": "12 relaxations at neighbouring places, 13 NEBs and 14 saddles", "ionising": "It can give electrons to the conduction band. In r²SCAN the lowest such way found has its top 0.24 eV over the start. That is only an upper bound, and has no rate, since the band lies well over its true edge at this k-point.", "hops": "None with a converged saddle and its electrons trapped all the way was found within about 3.5 eV, which doesn't show that there is none.", "notes": ["The search went on past any minimum in which its electrons stayed on the same two metals, or in the same lone pair of a Sn, Sb or Ge, and counted that as its own site."]}], "note_on_the_runs": "A run of rough relaxations has up to four, with the time of all and the steps of the longest.", "run_times": ["rough r²SCAN relaxations of a search, in our DFT code, 9 runs (144 atoms): 216 to 948 s each on 4 vCPUs (AMD EPYC, Intel Xeon).", "rough r²SCAN bands, with their saddles and descents, in our DFT code, 60 runs (144 atoms): 117 to 2,855 s each on 4 vCPUs (AMD EPYC, Intel Xeon).", "r²SCAN saddle search and single point, in our DFT code, 4 runs (144 atoms): 241 to 577 s each on 8 vCPUs (AMD EPYC, Intel Xeon).", "single points in HSE06, DD-PBE0, HISS, with the search for lower states, in our DFT code, 6 runs (144 atoms): 37 to 60 s each on one H100.", "HSE06 saddle search and single point, in our DFT code, 3 runs (144 atoms): 32 to 52 s each on one H100.", "r²SCAN relaxation and single point, in our DFT code, 3 runs (144 atoms): 370 to 695 s each on 8 vCPUs (Intel Xeon).", "HSE06 relaxation and single point, in our DFT code, 3 runs (144 atoms): 22 to 25 s each on one H100.", "the whole cell's rough r²SCAN force constants, by finite differences, in our DFT code, 4 runs (144 atoms): 143 to 161 s each on one H100."]}